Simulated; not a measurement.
{"material": "Fm-3m PbS(110) on Pbcn CaB₂O₄(001)", "family": "junctions of semiconductors and insulators", "design": {"substrate": "CaB2O4", "film": "PbS", "fit": 1}, "method": "One abrupt interface between two stoichiometric slabs in vacuum, at 0 K, with the film strained to the substrate. Indices are on the axes of each space group's standard setting. Each crystal was relaxed beforehand in r²SCAN+rVV10 in VASP. The learned potential PET-MAD ranked its faces and endings, and with D3 chose the arrangement, and but for magnetic metals and some other magnets set the film's thinning and inner displacements and each slab's far face, which DFT holds as they are. r²SCAN+rVV10 in our DFT code (PAW, 480 eV, dipole correction) relaxed up to 6 Å on each side of the interface, and the same atoms of each slab alone, for up to three pairs of endings. The values are those of the pair with the highest work of separation less the cost of its two cuts, which is the potential's less what the bare slabs gain in DFT. Band edges are those of the unstrained bulk crystals in HSE06, plus any spin–orbit shift, lined up by the atoms' potentials in each slab's middle, and followed to the interface along any field there. The spin–orbit shifts of PbS are HSE06's own, on that build. They're how far the whole zone's edges move, against the mean potential, when the coupling is turned on.", "check_against_measurements": {"summary": "The valence offsets were compared with published measurements on 103 pairs, whatever face was measured, and the conduction offsets on 40, many of them derived from measured gaps. They were 0.91 and 0.93 eV off (root mean square). Half of the valence offsets were within 0.38 eV, but 19 missed by over 1 eV, and the worst by 3.9 eV. Sorted afterwards, those with a face that is said to be made neutral by a partly filled plane, or with a warning of a field, did no better than predicting no change, and those with a gap of over 6 eV were about 1.2 eV off. The work and the dipole are unchecked. About a fifth of the library was added after this comparison: most of its magnets, ordered alloys and semimetals, every crystal of over 24 atoms, and those with Pr, Nd or a noble gas.", "properties": {"valence offset": {"bar": "missed, with a mean error in a change of 0.92 eV, against a bar of 0.35 and 1.76 for predicting no change", "least_change_taken_as_resolved": "0.95 eV"}, "conduction offset": {"bar": "missed, with a mean error in a change of 0.70 eV, against a bar of 0.35 and 1.42 for predicting no change", "least_change_taken_as_resolved": "0.95 eV"}}}, "known_limit": "Our DFT code often warns that a k-mesh, which is shifted off Γ, lacks the crystal's symmetry. For 107 bulk crystals with that warning, the HSE06 gaps were within 0.1 eV of VASP's. Its effect on the slabs is untested.", "warnings": ["Only those faces of CaB₂O₄ that have small cells were tried, so it may have one of lower energy.", "Nothing tests how far the two crystals would react in time, or whether this interface could be grown. Other faces, endings or oxygen contents can give very different values."], "caution": "Some of these results are doubtful; see the notes after them.", "substrate": {"formula": "CaB2O4", "space_group": "Pbcn", "lattice_lengths_A": [11.622, 4.276, 6.104], "face": "(001)", "cells_in_the_ending": 1, "outer_planes_before_relaxing": "B₂O₂, O₂ at 0.3 Å, Ca₂ at 1.0 Å, B₂O₂ at 1.6 Å", "on_the_relaxed_bare_face": "each element's outermost atom lies at a depth of 0.0 Å for B, 0.0 Å for O and 0.8 Å for Ca", "hse06_gap_eV": 7.22, "r2scan_rvv10_gap_without_spin_orbit_coupling_eV": 5.96, "spin_orbit_coupling_included": false, "bare_ionisation_energy_eV": 7.33, "bare_electron_affinity_eV": 0.11}, "film": {"formula": "PbS", "space_group": "Fm-3m", "lattice_lengths_A": [5.944, 5.944, 5.944], "face": "(110)", "cells_in_the_ending": 1, "outer_planes_before_relaxing": "PbS, PbS at 2.1 Å", "on_the_relaxed_bare_face": "each element's outermost atom lies at a depth of 0.0 Å for Pb and 0.1 Å for S", "note": "The lattice lengths are the unstrained crystal's, and the bare levels the strained film's.", "hse06_gap_eV": 0.3, "r2scan_rvv10_gap_without_spin_orbit_coupling_eV": 0.59, "spin_orbit_coupling_included": true, "bare_ionisation_energy_eV": 4.47, "bare_electron_affinity_eV": 4.17}, "fit": "2 cells of PbS(110) on 1 of CaB₂O₄(001), with [1-10] along [010], in 49.7 Å² and 128 atoms; the film is strained by +1.7% and −2.2% in the plane and −0.6% along its normal", "values": {"valence_offset_eV": 3.49, "conduction_offset_eV": -3.42, "work_of_separation_J_per_m2": 0.34, "shortest_distance_across_A": 2.7, "interface_dipole_eV": 0.63, "alignment": "straddling (type I), with the lower conduction edge in PbS and the higher valence edge in PbS"}, "standard_errors": {}, "definitions": {"valence_offset_eV": "The film's valence edge less the substrate's.", "conduction_offset_eV": "The film's conduction edge less the substrate's.", "work_of_separation_J_per_m2": "The energy to part the interface into two relaxed slabs, with the film still strained.", "shortest_distance_across_A": "The shortest distance between an atom of the substrate and one of the film.", "interface_dipole_eV": "How far joining raises the film's levels against the substrate's, from where a common vacuum level puts them."}, "search": ["the learned potential PET-MAD, with D3's dispersion, relaxed 32 placings, and has a work of separation of 0.39 J/m² for this one", "CaB₂O₄ ends, before relaxing and in one cell of its face, in B₂O₂, O₂ at 0.3 Å, Ca₂ at 1.0 Å, B₂O₂ at 1.6 Å", "PbS ends, before relaxing and in one cell of its face, in PbS, PbS at 2.1 Å"], "other_endings": [], "bonding": "shortest distance across 2.70 Å (Pb–O, the film's atom first); contacts within 1.17 times their covalent radii and 0.7 Å of both atoms' shortest: none", "structure": {"cell_A": [[4.276, 0.0, 0.0], [0.0, 11.622, 0.0], [0.0, 0.0, 53.76]], "symbols": "O O B B O O Ca Ca O O B B O O O O B B O O Ca Ca O O B B O O O O B B O O Ca Ca O O B B O O O O B B O O Ca Ca O O B B O O O O B B O O Ca Ca O O B B O O O O B B O O Ca Ca O O B B O O Pb S Pb S Pb S Pb S Pb S Pb S Pb S Pb S Pb S Pb S Pb S Pb S Pb S Pb S Pb S Pb S Pb S Pb S Pb S Pb S Pb S Pb S", "substrate_atoms": 84, "positions_from_the_learned_potential_A": [[3.28, 4.85, 6.87], [1.14, 0.95, 6.87], [3.69, 3.6, 6.85], [1.55, 2.21, 6.85], [2.94, 2.42, 6.87], [0.8, 3.38, 6.87], [3.38, 0.09, 7.61], [1.24, 5.72, 7.61], [0.58, 8.21, 7.81], [2.72, 9.22, 7.81], [1.35, 9.34, 8.12], [3.49, 8.09, 8.11], [0.89, 10.47, 8.62], [3.04, 6.96, 8.61], [3.3, 1.01, 9.68], [1.16, 4.8, 9.68], [2.86, 2.24, 9.91], [0.73, 3.57, 9.9], [3.62, 3.39, 10.05], [1.48, 2.42, 10.05], [0.99, 11.59, 10.64], [3.12, 5.84, 10.63], [1.47, 9.21, 11.34], [3.61, 8.22, 11.33], [0.71, 8.05, 11.44], [2.85, 9.38, 11.44], [1.15, 6.81, 11.6], [3.29, 10.62, 11.6], [3.13, 4.81, 12.73], [0.99, 1.0, 12.73], [3.56, 3.58, 12.94], [1.42, 2.24, 12.94], [2.81, 2.41, 13.07], [0.67, 3.4, 13.07], [3.3, 0.0, 13.69], [1.16, 5.81, 13.69], [0.67, 8.22, 14.31], [2.81, 9.21, 14.31], [1.42, 9.39, 14.45], [3.56, 8.05, 14.45], [0.99, 10.62, 14.65], [3.13, 6.81, 14.65], [3.29, 1.0, 15.79], [1.15, 4.81, 15.79], [2.85, 2.24, 15.99], [0.72, 3.58, 15.99], [3.61, 3.4, 16.12], [1.47, 2.41, 16.12], [0.98, 0.0, 16.74], [3.11, 5.81, 16.74], [1.47, 9.21, 17.37], [3.61, 8.22, 17.37], [0.72, 8.05, 17.5], [2.85, 9.39, 17.5], [1.15, 6.81, 17.7], [3.29, 10.62, 17.7], [3.13, 4.77, 18.84], [1.0, 0.95, 18.9], [3.56, 3.53, 19.03], [1.43, 2.2, 19.05], [2.81, 2.38, 19.21], [0.67, 3.35, 19.11], [3.3, 11.61, 19.81], [1.13, 5.76, 19.72], [0.63, 8.25, 20.39], [2.76, 9.23, 20.42], [1.38, 9.39, 20.59], [3.52, 8.07, 20.5], [0.94, 10.61, 20.88], [3.08, 6.82, 20.65], [3.27, 0.94, 22.03], [1.13, 4.68, 21.78], [2.84, 2.18, 22.25], [0.7, 3.49, 22.15], [3.6, 3.34, 22.39], [1.45, 2.34, 22.37], [0.94, 11.61, 22.91], [3.15, 5.82, 22.62], [1.53, 9.12, 23.54], [3.66, 8.16, 23.41], [0.77, 7.94, 23.53], [2.91, 9.28, 23.7], [1.19, 6.68, 23.51], [3.35, 10.49, 24.07], [0.72, 10.6, 46.91], [0.72, 7.66, 46.82], [2.85, 7.68, 45.01], [2.85, 10.58, 45.11], [0.71, 10.58, 42.72], [0.72, 7.67, 42.68], [2.86, 7.67, 40.72], [2.86, 10.57, 40.72], [0.72, 10.57, 38.63], [0.72, 7.67, 38.63], [2.86, 7.67, 36.54], [2.86, 10.57, 36.54], [0.72, 10.57, 34.45], [0.72, 7.67, 34.45], [2.86, 7.67, 32.36], [2.86, 10.57, 32.36], [0.68, 10.63, 30.31], [0.7, 7.67, 30.47], [2.82, 7.68, 28.3], [2.88, 10.56, 28.16], [0.58, 10.51, 26.16], [0.67, 7.62, 26.51], [0.72, 4.79, 46.91], [0.72, 1.85, 46.82], [2.85, 1.86, 45.01], [2.85, 4.77, 45.11], [0.71, 4.77, 42.72], [0.72, 1.86, 42.68], [2.86, 1.86, 40.72], [2.86, 4.76, 40.72], [0.72, 4.76, 38.63], [0.72, 1.86, 38.63], [2.86, 1.86, 36.54], [2.86, 4.76, 36.54], [0.72, 4.76, 34.45], [0.72, 1.86, 34.45], [2.86, 1.86, 32.36], [2.86, 4.76, 32.36], [0.71, 4.69, 30.31], [0.72, 1.88, 30.32], [2.82, 1.81, 27.77], [2.84, 4.73, 27.91], [0.73, 5.02, 26.1], [0.7, 1.69, 25.91]], "relaxed_positions_A": [[3.28, 4.85, 6.87], [1.14, 0.95, 6.87], [3.69, 3.6, 6.85], [1.55, 2.21, 6.85], [2.94, 2.42, 6.87], [0.8, 3.38, 6.87], [3.38, 0.09, 7.61], [1.24, 5.72, 7.61], [0.58, 8.21, 7.81], [2.72, 9.22, 7.81], [1.35, 9.34, 8.12], [3.49, 8.09, 8.11], [0.89, 10.47, 8.62], [3.04, 6.96, 8.61], [3.3, 1.01, 9.68], [1.16, 4.8, 9.68], [2.86, 2.24, 9.91], [0.73, 3.57, 9.9], [3.62, 3.39, 10.05], [1.48, 2.42, 10.05], [0.99, 11.59, 10.64], [3.12, 5.84, 10.63], [1.47, 9.21, 11.34], [3.61, 8.22, 11.33], [0.71, 8.05, 11.44], [2.85, 9.38, 11.44], [1.15, 6.81, 11.6], [3.29, 10.62, 11.6], [3.13, 4.81, 12.73], [0.99, 1.0, 12.73], [3.56, 3.58, 12.94], [1.42, 2.24, 12.94], [2.81, 2.41, 13.07], [0.67, 3.4, 13.07], [3.3, 0.0, 13.69], [1.16, 5.81, 13.69], [0.67, 8.22, 14.31], [2.81, 9.21, 14.31], [1.42, 9.39, 14.45], [3.56, 8.05, 14.45], [0.99, 10.62, 14.65], [3.13, 6.81, 14.65], [3.29, 1.0, 15.79], [1.15, 4.81, 15.79], [2.85, 2.24, 15.99], [0.72, 3.58, 15.99], [3.61, 3.4, 16.12], [1.47, 2.41, 16.12], [0.98, 0.0, 16.74], [3.11, 5.81, 16.74], [1.47, 9.21, 17.37], [3.61, 8.22, 17.37], [0.72, 8.05, 17.5], [2.85, 9.39, 17.5], [1.15, 6.81, 17.7], [3.29, 10.62, 17.7], [3.12, 4.78, 18.82], [0.99, 0.96, 18.87], [3.55, 3.54, 19.02], [1.42, 2.21, 19.04], [2.8, 2.39, 19.2], [0.66, 3.37, 19.1], [3.31, 11.62, 19.84], [1.14, 5.78, 19.75], [0.65, 8.26, 20.38], [2.78, 9.23, 20.41], [1.4, 9.4, 20.58], [3.54, 8.07, 20.5], [0.97, 10.62, 20.87], [3.11, 6.82, 20.65], [3.32, 0.97, 21.99], [1.18, 4.67, 21.76], [2.88, 2.2, 22.25], [0.74, 3.49, 22.16], [3.63, 3.36, 22.41], [1.49, 2.35, 22.38], [0.95, 11.61, 22.96], [3.14, 5.84, 22.67], [1.49, 9.14, 23.49], [3.63, 8.18, 23.37], [0.74, 7.96, 23.49], [2.87, 9.31, 23.64], [1.15, 6.7, 23.43], [3.31, 10.53, 23.97], [0.68, 10.56, 46.87], [0.68, 7.62, 46.77], [2.82, 7.63, 44.97], [2.82, 10.54, 45.06], [0.68, 10.54, 42.67], [0.68, 7.63, 42.63], [2.82, 7.63, 40.67], [2.82, 10.53, 40.67], [0.68, 10.53, 38.58], [0.68, 7.63, 38.58], [2.82, 7.63, 36.49], [2.82, 10.53, 36.49], [0.68, 10.53, 34.4], [0.68, 7.63, 34.4], [2.82, 7.63, 32.31], [2.82, 10.53, 32.31], [0.65, 10.59, 30.3], [0.66, 7.6, 30.39], [2.79, 7.64, 28.25], [2.82, 10.52, 28.11], [0.56, 10.49, 26.2], [0.64, 7.59, 26.43], [0.68, 4.75, 46.87], [0.68, 1.81, 46.77], [2.82, 1.82, 44.97], [2.82, 4.72, 45.06], [0.68, 4.73, 42.67], [0.68, 1.82, 42.63], [2.82, 1.82, 40.67], [2.82, 4.72, 40.67], [0.68, 4.72, 38.58], [0.68, 1.82, 38.58], [2.82, 1.82, 36.49], [2.82, 4.72, 36.49], [0.68, 4.72, 34.4], [0.68, 1.82, 34.4], [2.82, 1.82, 32.31], [2.82, 4.72, 32.31], [0.68, 4.68, 30.3], [0.69, 1.83, 30.24], [2.8, 1.8, 27.75], [2.82, 4.7, 27.86], [0.7, 4.96, 26.07], [0.69, 1.67, 25.86]], "largest_force_eV_per_A": 0.09}, "notes_on_the_results": {"warnings": ["Spin–orbit coupling may close or invert PbS's gap, so its edges may be out by a few tenths of an eV.", "The comparison with measurements had no search of the whole zone, and took every spin–orbit shift from r²SCAN, so it doesn't test how the edges of PbS are found here."]}, "run_times": ["structure search with the learned potential PET-MAD and D3 (128 atoms): 506 s on 16 vCPUs (AMD EPYC).", "r²SCAN+rVV10 potentials and edges of a bulk crystal in our DFT code, 2 runs (2 to 28 atoms): 5 to 9 s each on 16 vCPUs (AMD EPYC).", "HSE06 band edges of a bulk crystal in our DFT code (28 atoms): 10 s on 60 vCPUs (AMD EPYC).", "HSE06 band edges of a bulk crystal in our DFT code (2 atoms): 8 s on 16 vCPUs (AMD EPYC).", "r²SCAN+rVV10 relaxation of a slab in our DFT code, 3 runs (44 to 128 atoms): 38 to 464 s each on 16 vCPUs (AMD EPYC).", "r²SCAN+rVV10 single point of a slab in our DFT code, 3 runs (44 to 128 atoms): 30 to 287 s each on 16 vCPUs (Intel Xeon).", "HSE06 band edges of CaB₂O₄, at listed points and over the zone, in our DFT code (28 atoms): 17 s on 16 vCPUs (AMD EPYC).", "HSE06 band edges of PbS, at listed points and over the zone, in our DFT code (2 atoms): 9 s on 16 vCPUs (AMD EPYC).", "HSE06 band edges of PbS over the zone, without and with spin–orbit coupling, each started from r²SCAN, in our DFT code (2 atoms): 54 s on 16 vCPUs (Intel Xeon)."]}